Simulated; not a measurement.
{"title": "C dissolved in hexagonal VN, between its sites and at its vacancies", "series": ["C in conducting nitrides, at vacancies", "C in conducting nitrides, between the sites", "Light impurities in hexagonal VN, at N vacancies", "Light impurities in hexagonal VN, at V vacancies", "Light impurities in hexagonal VN, between the sites"], "method": "Plane-wave PAW DFT in VASP 6.6.1, in a neutral periodic cell of the ideal crystal, of fixed size, with no spin–orbit coupling. The supercells have no spin, though PBEsol tested the guest's main structures for a moment. The learned potentials PET-OMat-S 1.0 and PET-MAD-S 1.6 proposed structures and shaped the optimiser's steps, and give none of the values. r²SCAN relaxed them with quicker settings: a coarse 2×2×2 k-mesh, a smearing of 0.2 eV, a cutoff of 400 eV, and softer PAW datasets, some with fewer semicore shells. Those also gave the guest's force constants, by central differences with the host held still. Its final energies are single points at 500 eV, with the recommended or harder datasets, on a 6×5×5 mesh in the coarse mesh's density (Harris's energy), extrapolated from a smearing of 0.1 eV to none. For those each structure was given any symmetry that it had within 0.1 Å, and stretched to those datasets' lattice, which was relaxed at 800 eV. r²SCAN+rVV10, PBEsol and RPBE gave single points at those structures on the coarse mesh, stretched to each one's own lattice (for r²SCAN+rVV10 only to first order, by the pressure), and take r²SCAN's correction for the mesh and its force constants. Each relaxed its own gases and elements.", "search": "Each potential relaxed the guest from starts all over the crystal and within 2.8 Å of each vacancy, and shook the lowest forms. Forms with a neighbour of another element in the vacancy, and the guest at that neighbour's site, were also sought. r²SCAN screened the unlike low ones by single points, and relaxed the likeliest. A lower form can be missed, and the guest meets no other defect or guest. Twenty random cases were searched again, harder and from another seed but with the same potentials. They gave no lower interstitial, and one trap that was 0.04 eV lower. ", "definitions": "A solution energy is that of putting one guest atom in the crystal, in the lowest form found, and is positive where that costs energy. It's static unless it has the zero-point energies, of the guest and the gas alone. At a vacancy the guest may take the empty site or lie beside it, and the removed atom joins its own pure element (N₂ gas; body-centred cubic V), so those energies are lower in a crystal that is poor in that element, and the sites are not for one equilibrium. A binding energy is that gained when an interstitial guest meets a vacancy that is already there. A solubility is the guests per host atom in equilibrium with 1 bar of each named gas, for an ideal gas and guests that don't meet. Above about −2 it only says how far the guest's activity must fall for the solution to be dilute, and any compound that the guest forms with the host would cap it. Values at a temperature count the guest's own harmonic vibrations and its equivalent places, but not the host's vibrations, expansion, melting or changes of phase, which can be worth a decade or two. A relaxation volume is the defect's swelling of the crystal at a fixed shape: the rise in the cell's pressure times its volume, over the bulk modulus for an even scaling of the perfect crystal. A free crystal's can differ much where the crystal is anisotropic or its atoms shift under pressure, and a small one even in sign. The strain energy is roughly what the even swelling would release, and hasn't been taken off.", "known_errors": "We found no sound measurement for this sort of guest and host, so these values are unchecked. In tests, a still finer mesh moved solution and binding energies by up to 0.07 eV (6%) in eight cases, harder datasets at 600 eV by up to 0.04 eV (1%) in six, and a self-consistent density moved five solution energies by up to 0.03 eV (1%). Seventeen metals' vacancies were within 3% of a second program's. The fine mesh's own correction can be 0.6 eV (20 to 60%), so the other methods, which borrow it, aren't wholly independent. The cell's size wasn't tested. Relaxation volumes come from the coarse mesh, and were up to 12% off for five interstitials, and probably about 20% for copper's vacancy, though one doubtful test gave 50%.", "host": {"name": "hexagonal VN", "structure": "WC type", "space_group": "P-6m2 (187)", "r²SCAN lattice constants, Å": [2.731, 2.731, 2.638], "r²SCAN bulk modulus, under a uniform stretch with no relaxation, GPa": 360, "supercell": "128 sites, about 11 Å or more from their images", "formation energy, eV per atom": {"r²SCAN": -1.34, "r²SCAN+rVV10": -1.42, "PBEsol": -1.38, "RPBE": -0.97}, "r²SCAN mean Bader charges, e": {"V": 1.47, "N": -1.47}}, "forms": {"as an interstitial": {"solution energy, eV": {"from diamond": {"static": {"r²SCAN": 5.96, "r²SCAN+rVV10": 6.03, "PBEsol": 5.84, "RPBE": 5.45}}, "from CH₄, leaving H₂": {"static": {"r²SCAN": 7.3, "r²SCAN+rVV10": 7.25, "PBEsol": 7.13, "RPBE": 6.9}, "with zero-point energies": {"r²SCAN": 6.8, "r²SCAN+rVV10": 6.74, "PBEsol": 6.64, "RPBE": 6.41}}}, "agreement": "r²SCAN, r²SCAN+rVV10, PBEsol and RPBE put the static solution energy from diamond from 5.45 to 6.03 eV, a spread of 10% of r²SCAN's value.", "log₁₀ of the solubility in this form": {"under CH₄ and H₂": {"100 °C": {"r²SCAN": -88.3, "r²SCAN+rVV10": -87.6, "PBEsol": -86.2, "RPBE": -83.1}, "400 °C": {"r²SCAN": -46.5, "r²SCAN+rVV10": -46.2, "PBEsol": -45.4, "RPBE": -43.7}, "800 °C": {"r²SCAN": -27.0, "r²SCAN+rVV10": -26.7, "PBEsol": -26.2, "RPBE": -25.2}}}, "r²SCAN's lowest form": {"form": "The guest is on a site of N, 0.68 Å from its centre. Site with no atom of its own within 0.7 Å: N (0.7 Å from the guest). An atom of N (1.3 Å from the guest) lies off the sites, or shares one.", "guest's nearest atoms' distances, Å": {"N": [1.26]}, "guest's Bader charge, e": -0.1, "guest's Bader volume, Å³": 6.6, "quanta of the guest's vibrations, meV": [68, 88, 160], "relaxation volume, Å³": 9.7, "strain energy of the fixed cell, eV": 0.1, "atoms around the guest (x y z from it, Å)": "N 1.26 -0.07 0.00; V -0.85 1.02 -1.37; V -0.85 1.02 1.37; V 0.69 -1.48 -1.34; V 0.69 -1.48 1.34; N -2.21 0.19 0.00; N -0.70 -2.27 0.00; N -0.75 2.54 0.00; V 2.13 0.98 -1.36; V 2.13 0.98 1.36; N 0.66 0.17 2.62; N 0.66 0.17 -2.62; V -2.09 -1.43 -1.32; V -2.09 -1.43 1.32; N 2.06 -2.29 0.00; N 2.05 2.51 0.00; N -2.10 0.16 2.65; N -2.10 0.16 -2.65"}}, "at the N vacancy": {"lone vacancy's formation energy, eV": {"r²SCAN": 3.84, "r²SCAN+rVV10": 4.07, "PBEsol": 3.89, "RPBE": 2.95}, "solution energy, with the making of the vacancy, eV": {"from diamond": {"static": {"r²SCAN": 2.17, "r²SCAN+rVV10": 2.33, "PBEsol": 2.28, "RPBE": 1.53}}, "from CH₄, leaving H₂": {"static": {"r²SCAN": 3.52, "r²SCAN+rVV10": 3.55, "PBEsol": 3.57, "RPBE": 2.97}, "with zero-point energies": {"r²SCAN": 2.97, "r²SCAN+rVV10": 3.0, "PBEsol": 3.04, "RPBE": 2.45}}}, "binding energy, eV": {"static": {"r²SCAN": 7.62, "r²SCAN+rVV10": 7.77, "PBEsol": 7.45, "RPBE": 6.88}, "with zero-point energies": {"r²SCAN": 7.66, "r²SCAN+rVV10": 7.81, "PBEsol": 7.49, "RPBE": 6.92}}, "agreement": "r²SCAN, r²SCAN+rVV10, PBEsol and RPBE put the static binding energy from 6.88 to 7.77 eV, a spread of 12% of r²SCAN's value.", "log₁₀ of the vacancies per host atom that would trap half of the guests": {"100 °C": {"r²SCAN": -103.0, "r²SCAN+rVV10": -105.0, "PBEsol": -100.7, "RPBE": -93.0}, "400 °C": {"r²SCAN": -57.0, "r²SCAN+rVV10": -58.1, "PBEsol": -55.6, "RPBE": -51.4}, "800 °C": {"r²SCAN": -35.6, "r²SCAN+rVV10": -36.3, "PBEsol": -34.8, "RPBE": -32.1}}, "in r²SCAN": {"form": "The guest is on a site of N, 0.0 Å from its centre.", "guest's nearest atoms' distances, Å": {"V": [2.06, 2.06, 2.06, 2.06, 2.06, 2.06], "N": [2.65, 2.65]}, "guest's Bader charge, e": -1.42, "guest's Bader volume, Å³": 9.4, "quanta of the guest's vibrations, meV": [79, 79, 85], "relaxation volume, Å³": 1.2, "strain energy of the fixed cell, eV": 0.0, "atoms around the guest (x y z from it, Å)": "V 0.00 -1.58 -1.32; V 0.00 -1.58 1.32; V -1.37 0.79 -1.32; V -1.37 0.79 1.32; V 1.37 0.79 -1.32; V 1.37 0.79 1.32; N 0.00 0.00 2.65; N 0.00 0.00 -2.65; N 2.74 0.00 0.00; N -2.74 0.00 0.00; N -1.37 2.37 0.00; N 1.37 2.37 0.00; N 1.37 -2.37 0.00; N -1.37 -2.37 0.00; V 2.73 -1.58 -1.32; V 2.73 -1.58 1.32; V -2.73 -1.58 -1.32; V -2.73 -1.58 1.32; V 0.00 3.16 -1.32; V 0.00 3.16 1.32"}}, "at the V vacancy": {"lone vacancy's formation energy, eV": {"r²SCAN": 4.61, "r²SCAN+rVV10": 4.8, "PBEsol": 4.78, "RPBE": 4.02}, "solution energy, with the making of the vacancy, eV": {"from diamond": {"static": {"r²SCAN": 8.13, "r²SCAN+rVV10": 8.3, "PBEsol": 8.08, "RPBE": 7.41}}, "from CH₄, leaving H₂": {"static": {"r²SCAN": 9.48, "r²SCAN+rVV10": 9.52, "PBEsol": 9.37, "RPBE": 8.86}, "with zero-point energies": {"r²SCAN": 8.94, "r²SCAN+rVV10": 8.98, "PBEsol": 8.85, "RPBE": 8.34}}}, "binding energy, eV": {"static": {"r²SCAN": 2.43, "r²SCAN+rVV10": 2.54, "PBEsol": 2.54, "RPBE": 2.06}, "with zero-point energies": {"r²SCAN": 2.46, "r²SCAN+rVV10": 2.56, "PBEsol": 2.57, "RPBE": 2.09}}, "agreement": "r²SCAN, r²SCAN+rVV10, PBEsol and RPBE put the static binding energy from 2.06 to 2.54 eV, a spread of 20% of r²SCAN's value.", "log₁₀ of the vacancies per host atom that would trap half of the guests": {"100 °C": {"r²SCAN": -33.6, "r²SCAN+rVV10": -35.0, "PBEsol": -35.1, "RPBE": -28.6}, "400 °C": {"r²SCAN": -18.9, "r²SCAN+rVV10": -19.7, "PBEsol": -19.7, "RPBE": -16.1}, "800 °C": {"r²SCAN": -12.1, "r²SCAN+rVV10": -12.5, "PBEsol": -12.6, "RPBE": -10.3}}, "in r²SCAN": {"form": "The guest lies 1.29 Å from the nearest site, which is one of V. Site with no atom of its own within 0.7 Å: V (1.3 Å from the guest).", "guest's nearest atoms' distances, Å": {"N": [1.36, 1.36]}, "guest's Bader charge, e": 0.8, "guest's Bader volume, Å³": 5.7, "quanta of the guest's vibrations, meV": [39, 93, 130], "relaxation volume, Å³": 2.0, "strain energy of the fixed cell, eV": 0.0, "atoms around the guest (x y z from it, Å)": "N 0.82 0.98 -0.48; N -0.44 -1.20 -0.48; V -1.90 -0.48 0.84; V -0.53 1.89 0.84; V 0.96 -0.55 -1.91; N -1.94 1.12 -0.53; N 0.86 1.16 2.20; N -0.57 -1.32 2.20; V -1.89 -0.48 -1.85; V -0.53 1.88 -1.85; N 2.31 -1.33 -0.61; V 2.22 1.86 0.85; V -0.50 -2.85 0.85; N -1.89 1.09 2.14; N 2.29 -1.32 2.17; V 2.23 1.85 -1.84; V -0.48 -2.86 -1.84; N 0.87 1.07 -3.16; N -0.49 -1.29 -3.16; V 0.87 -0.50 3.35"}}}, "run_times": ["a perfect crystal, relaxed in r²SCAN in VASP, 4 runs (1 to 2 atoms): 64 to 182 s each on 32 vCPUs (AMD EPYC, Intel Xeon).", "a perfect crystal, relaxed in PBEsol in VASP, 3 runs (1 to 2 atoms): 40 to 72 s each on 32 vCPUs (AMD EPYC).", "a perfect crystal, relaxed in RPBE in VASP, 3 runs (1 to 2 atoms): 35 to 84 s each on 32 vCPUs (AMD EPYC, Intel Xeon).", "a perfect crystal, relaxed in r²SCAN+rVV10 in VASP, 3 runs (1 to 2 atoms): 68 to 111 s each on 32 vCPUs (AMD EPYC).", "a reference gas, relaxed in r²SCAN in VASP, with its vibrations, 3 runs (2 to 5 atoms): 197 to 443 s each on 16 vCPUs (AMD EPYC).", "a reference gas, relaxed in PBEsol in VASP, with its vibrations, 3 runs (2 to 5 atoms): 131 to 223 s each on 16 vCPUs (AMD EPYC).", "a reference gas, relaxed in RPBE in VASP, with its vibrations, 3 runs (2 to 5 atoms): 90 to 269 s each on 16 vCPUs (AMD EPYC, Intel Xeon).", "a reference gas, relaxed in r²SCAN+rVV10 in VASP, with its vibrations, 3 runs (2 to 5 atoms): 550 to 2,214 s each on 16 vCPUs (AMD EPYC).", "single points in r²SCAN and r²SCAN+rVV10 in VASP, with Bader charges by critic2, and r²SCAN's levels on the fine mesh, 7 runs (127 to 129 atoms): 1,784 to 4,723 s each on 32 vCPUs (AMD EPYC, Intel Xeon).", "a PBEsol single point in VASP, on the coarse mesh, 7 runs (127 to 129 atoms): 625 to 920 s each on 16 vCPUs (AMD EPYC, Intel Xeon).", "a RPBE single point in VASP, on the coarse mesh, 7 runs (127 to 129 atoms): 739 to 1,273 s each on 16 vCPUs (AMD EPYC, Intel Xeon).", "a search for forms and paths with the learned potential PET-OMat-S 1.0, which only proposes structures (129 atoms): 4,847 s on 8 vCPUs (AMD EPYC).", "a search for forms and paths with the learned potential PET-MAD-S 1.6, which only proposes structures (129 atoms): 8,879 s on 8 vCPUs (AMD EPYC).", "the choice of the next runs, with any further paths from the learned potential PET-OMat-S 1.0, 13 runs: 2 to 445 s each on 4 vCPUs (AMD EPYC, Intel Xeon).", "a r²SCAN single point in VASP, to screen a proposed structure, 110 runs (128 to 129 atoms): 527 to 1,381 s each on 16 vCPUs (AMD EPYC, Intel Xeon).", "a r²SCAN relaxation in VASP, with the guest's force constants, 5 runs (128 to 129 atoms): 1,309 to 3,601 s each on 32 vCPUs (AMD EPYC).", "a r²SCAN search for a saddle in VASP, with the guest's force constants and a descent to its ends, 9 runs (129 atoms): 2,411 to 15,633 s each on 32 vCPUs (AMD EPYC, Intel Xeon).", "a r²SCAN search for a saddle in VASP, from an elastic band, with the guest's force constants and a descent to its ends, 3 runs (129 atoms): 11,205 to 50,909 s each on 32 vCPUs (AMD EPYC, Intel Xeon).", "the choice of the next runs, with any further paths from the learned potential PET-OMat-S 1.0, 6 runs: 1 to 2 s each on 16 vCPUs (AMD EPYC 9755, Intel Xeon 6975P-C).", "PBEsol single points in VASP, with and without spin, 4 runs (128 to 129 atoms): 1,615 to 2,682 s each on 16 vCPUs (AMD EPYC, Intel Xeon).", "a search for single sites' forms with the learned potential PET-MAD-S 1.6, which only proposes structures, 2 runs (127 atoms): 461 to 623 s each on 4 vCPUs (AMD EPYC).", "a search for single sites' forms with the learned potential PET-OMat-S 1.0, which only proposes structures, 2 runs (127 atoms): 341 to 528 s each on 4 vCPUs (AMD EPYC).", "a r²SCAN relaxation in VASP, 2 runs (127 atoms): 868 to 1,062 s each on 32 vCPUs (AMD EPYC).", "a search for the guest's forms at a vacancy with the learned potential PET-OMat-S 1.0, which only proposes structures, 4 runs (128 atoms): 91 to 117 s each on 8 vCPUs (AMD EPYC, Intel Xeon).", "a search for the guest's forms at a vacancy with the learned potential PET-MAD-S 1.6, which only proposes structures, 2 runs (128 atoms): 222 to 279 s each on 8 vCPUs (AMD EPYC)."]}